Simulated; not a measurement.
{"property": "how strain changes a point defect's energies", "host": "diamond", "formula": "C", "defect": "Be on a site of C paired with Be on a site of C", "symbol": "Be_C–Be_C", "method": "Plane-wave PAW DFT, in a supercell of 256 sites with one k-point away from Γ, Gaussian smearing of 0.01 eV and no symmetry, at 0 K and without vibrations, dispersion or spin–orbit coupling. Each charge starts from its own lowest site, structure and spin, which a search of many sites, rebonded shapes and random moves had found in r²SCAN and HSE06, without strain and with an older build. Other low shapes or spins were tried again here, and any that came lower was taken. HSE06 relaxed the atoms to 0.005 eV/Å without strain, and to 0.01 at each strain of the series. DD-r²SCAN and r²SCAN each moved the atoms again, without strain. Each method has its own lattice and elastic constants, and its cutoff's middle is 390 eV in HSE06, 450 eV in DD-r²SCAN and 450 eV in r²SCAN. DD-r²SCAN is a dielectric-dependent global hybrid on r²SCAN, whose 17.3% of exact exchange is the inverse of r²SCAN's optical permittivity. G₀W₀ gives only the slope of the host's gap, on r²SCAN's orbitals and lattice and among 6×6×6 k-points. Each relaxed cell was searched for lower electronic states, with an open shell's net spin held. A strained one starts from the unstrained structure and magnetic order, so another form may come lower under strain. Dipoles come from the stress less the perfect supercell's, averaged over the defect's own symmetry. Charged formation energies have Kumagai and Oba's correction, with r²SCAN's static permittivity and its slope in the strain. Their dipoles take the band edge's own slope, in place of the program's estimated offset.", "known_error": "Against measurements, and as a share of their mean size, HSE06 missed the volumes of 12 dopants in Si, Ge, GaAs and diamond by 20% on average, the pressure shifts of 16 levels in Si, Ge, GaAs and InP by 19%, and the traceless dipoles of 6 defects in Si and diamond by 26%, with every clear sign right. Most of those levels' shifts are largely the band's own. No other host was checked, and so no oxide or nitride.", "definitions": "Strain and stress are positive in tension. The conventional cell's a lies along x and its b in the plane of x and y, and tensors are listed as xx, yy, zz, yz, xz and xy. The elastic dipole is minus the formation energy's slope in the strain, with the atoms' chemical potentials fixed. The relaxation volume is that energy's slope in the pressure, where 1 Å³ is 6.24 meV/GPa. It's the crystal's change of volume at a fixed number of sites. An atom's listed neighbours are only its nearest, and may leave out bonds that are over about a tenth longer. A charged defect's values depend on where its electrons go, and have the Fermi level tied to the valence band's top unless they name the conduction band. Where a strain splits either edge, dipoles and slopes take its mean, while the series takes the highest valence state and the lowest conduction one. Under biaxial strain the crystal is a film on the named plane with a free face, and under uniaxial stress a bar along the named direction with free sides, both by linear elasticity. Slopes are for the printed orientation under each equivalent plane or direction. The series takes at each sign the one that lowers the energy most, as if the defect could turn. Each charge is oriented and turned by itself, so the difference of two charges' printed slopes needn't be a level's.", "notes": ["By the search it can also take the charge +1, at which it wasn't strained."], "host_crystal": {"space_group": "Fd-3m", "a_b_c_Å": {"HSE06": [3.545, 3.545, 3.545], "DD-r²SCAN": [3.546, 3.546, 3.546], "r²SCAN": [3.56, 3.56, 3.56]}, "volume_per_atom_Å3": {"HSE06": 5.57, "DD-r²SCAN": 5.57, "r²SCAN": 5.64}, "bulk_modulus_GPa": {"HSE06": 471, "DD-r²SCAN": 471, "r²SCAN": 451}, "elastic_constants_in_HSE06_GPa": {"C11": 1138, "C12": 137, "C44": 609}, "band_gap_eV": {"HSE06": 5.33, "DD-r²SCAN": 5.62, "r²SCAN": 4.36}, "gap_under_pressure_meV_per_GPa": {"HSE06": 5.3, "DD-r²SCAN": 5.4, "r²SCAN": 5.1, "G₀W₀": 6.2}, "dipole_to_add_per_unit_charge_for_the_conduction_band_in_HSE06_eV": [2.5, 2.5, 2.5, 0.0, 0.0, 0.0]}, "states": [{"charge": 0, "net_spin_μB": 2, "structure_in_HSE06": {"point_group_within_0.04_Å": "3m", "in_words": "One Be lies between the sites, with 3 C at 1.59 Å and 1 Be at 1.82 Å. One Be has 3 C at 1.81 Å and 1 Be at 1.82 Å, and lies 0.42 Å from a site of C, which in the perfect crystal has 4 neighbours at a mean 1.53 Å. A site of C, which in the perfect crystal has 4 neighbours at a mean 1.53 Å, is empty, with 1 Be at 1.12 Å and 3 C at 1.65 Å from its middle. The largest moments, in μB, are 0.29 on C, 0.29 on C, 0.29 on C and 0.12 on Be.", "nearest_atoms_Å": ["Be -0.49 0.49 -0.49", "Be 0.57 -0.57 0.57", "C -1.00 -0.93 -1.00", "C 0.93 1.00 -1.00", "C -1.00 1.00 0.93", "C -0.16 -1.74 1.74", "C 1.74 0.16 1.74", "C 1.74 -1.74 -0.16"]}, "Bader_charges_and_volumes_in_HSE06": "Be +1.62 e and 1.3 Å³; Be +1.62 e and 1.7 Å³", "elastic_dipole_eV": {"HSE06": [17.2, 17.2, 17.2, 7.9, -7.9, 7.9], "DD-r²SCAN": [17.5, 17.5, 17.5, 7.9, -7.9, 7.9], "r²SCAN": [17.7, 17.7, 17.7, 7.9, -7.9, 7.9]}, "relaxation_volume_Å3": {"HSE06": 5.9, "DD-r²SCAN": 5.9, "r²SCAN": 6.3}, "slopes_of_the_formation_energy": {"meV_per_%_of_biaxial_strain": {"(0 0 1), (0 1 0), (1 0 0)": {"HSE06": -303, "DD-r²SCAN": -311, "r²SCAN": -316}}, "meV_per_%_of_strain_under_uniaxial_stress": {"[1 1 0], [1 0 -1], [0 1 1]": {"HSE06": -230, "DD-r²SCAN": -234, "r²SCAN": -236}, "[1 -1 0], [1 0 1], [0 1 -1]": {"HSE06": -70, "DD-r²SCAN": -74, "r²SCAN": -76}}}}, {"charge": -1, "net_spin_μB": 1, "structure_in_HSE06": {"point_group_within_0.04_Å": "m", "in_words": "One Be has 3 C at 1.58 to 1.60 Å and 1 Be at 1.92 Å, and lies 0.50 Å from a site of C, which in the perfect crystal has 4 neighbours at a mean 1.53 Å. One Be has 3 C at 1.64 to 1.77 Å and 1 Be at 1.92 Å, and lies 0.15 Å from a site of C, which in the perfect crystal has 4 neighbours at a mean 1.53 Å. The largest moments, in μB, are 0.29 on C.", "nearest_atoms_Å": ["Be -0.59 0.53 -0.53", "Be 0.59 -0.53 0.53", "C -1.22 -0.76 -1.19", "C -1.22 1.19 0.76", "C 0.72 1.17 -1.17", "C 1.51 -1.58 -0.34", "C 1.51 0.34 1.58", "C -0.38 -1.58 1.58"]}, "Bader_charges_and_volumes_in_HSE06": "Be +1.60 e and 1.4 Å³; Be +1.61 e and 1.6 Å³", "elastic_dipole_eV": {"HSE06": [17.9, 21.1, 21.1, 11.6, -6.5, 6.5], "DD-r²SCAN": [18.0, 21.4, 21.4, 11.5, -6.6, 6.6], "r²SCAN": [17.9, 21.3, 21.3, 11.1, -6.6, 6.6]}, "relaxation_volume_Å3": {"HSE06": 6.8, "DD-r²SCAN": 6.9, "r²SCAN": 7.2}, "relaxation_volume_with_the_Fermi_level_at_the_conduction_band_Å3": {"HSE06": 5.9, "DD-r²SCAN": 6.0, "r²SCAN": 6.3}, "slopes_of_the_formation_energy": {"meV_per_%_of_biaxial_strain": {"(0 0 1), (0 1 0)": {"HSE06": -338, "DD-r²SCAN": -346, "r²SCAN": -346}, "(1 0 0)": {"HSE06": -378, "DD-r²SCAN": -388, "r²SCAN": -387}}, "meV_per_%_of_strain_under_uniaxial_stress": {"[1 1 0], [1 0 -1]": {"HSE06": -234, "DD-r²SCAN": -238, "r²SCAN": -237}, "[1 -1 0], [1 0 1]": {"HSE06": -101, "DD-r²SCAN": -104, "r²SCAN": -104}, "[0 1 1]": {"HSE06": -304, "DD-r²SCAN": -309, "r²SCAN": -303}, "[0 1 -1]": {"HSE06": -70, "DD-r²SCAN": -75, "r²SCAN": -79}}}}, {"charge": -2, "net_spin_μB": 0, "structure_in_HSE06": {"point_group_within_0.04_Å": "-3m", "in_words": "One Be has 3 C at 1.60 Å and 1 Be at 1.99 Å, and lies 0.23 Å from a site of C, which in the perfect crystal has 4 neighbours at a mean 1.53 Å. A second has the same distances.", "nearest_atoms_Å": ["Be 0.57 0.57 0.57", "Be -0.57 -0.57 -0.57", "C 0.55 -1.38 -1.38", "C -0.55 1.38 1.38", "C -1.38 0.55 -1.38", "C -1.38 -1.38 0.55", "C 1.38 1.38 -0.55", "C 1.38 -0.55 1.38"]}, "Bader_charges_and_volumes_in_HSE06": "Be +1.61 e and 1.5 Å³; Be +1.61 e and 1.5 Å³", "elastic_dipole_eV": {"HSE06": [22.2, 22.2, 22.2, -8.4, -8.4, -8.4], "DD-r²SCAN": [22.4, 22.4, 22.4, -8.5, -8.5, -8.5], "r²SCAN": [21.6, 21.6, 21.6, -8.2, -8.2, -8.2]}, "relaxation_volume_Å3": {"HSE06": 7.6, "DD-r²SCAN": 7.6, "r²SCAN": 7.7}, "relaxation_volume_with_the_Fermi_level_at_the_conduction_band_Å3": {"HSE06": 5.9, "DD-r²SCAN": 5.9, "r²SCAN": 6.0}, "slopes_of_the_formation_energy": {"meV_per_%_of_biaxial_strain": {"(0 0 1), (0 1 0), (1 0 0)": {"HSE06": -391, "DD-r²SCAN": -399, "r²SCAN": -385}}, "meV_per_%_of_strain_under_uniaxial_stress": {"[1 1 0], [0 1 1], [1 0 1]": {"HSE06": -109, "DD-r²SCAN": -112, "r²SCAN": -107}, "[1 -1 0], [1 0 -1], [0 1 -1]": {"HSE06": -278, "DD-r²SCAN": -283, "r²SCAN": -273}}}}], "levels": [{"transition": "(0/-1)", "above_the_valence_band_eV": {"HSE06": 1.23, "DD-r²SCAN": 1.34, "r²SCAN": 0.81}, "growth_of_its_distance_from_the_valence_band_meV_per_GPa": {"HSE06": 6, "DD-r²SCAN": 6, "r²SCAN": 5}, "growth_of_its_distance_from_the_conduction_band_meV_per_GPa": {"HSE06": 0, "DD-r²SCAN": 0, "r²SCAN": 0}}, {"transition": "(-1/-2)", "above_the_valence_band_eV": {"HSE06": 1.79, "DD-r²SCAN": 1.89, "r²SCAN": 1.43}, "growth_of_its_distance_from_the_valence_band_meV_per_GPa": {"HSE06": 5, "DD-r²SCAN": 5, "r²SCAN": 3}, "growth_of_its_distance_from_the_conduction_band_meV_per_GPa": {"HSE06": 1, "DD-r²SCAN": 1, "r²SCAN": 2}}], "agreement_of_the_methods": "Each of the defect's volumes and slopes has 3 methods. Of the 19 that aren't close to zero, they agree on every sign, and their range is a median 3% of the largest size. They agree on the order of the charges' volumes.", "series_in_HSE06": {"hydrostatic_pressure": {"volume_change_%": [-1.5, 0.0, 1.5], "pressure_GPa": [7.27, 0.0, -6.85], "band_gap_eV": [5.365, 5.327, 5.29], "charge_0": {"change_in_formation_energy_meV": [256, 0, -261], "mean_distance_from_Be_to_its_3_nearest_C_Å": [1.695, 1.7, 1.706]}, "charge_-1": {"change_in_formation_energy_meV": [298, 0, -303], "mean_distance_from_Be_to_its_3_nearest_C_Å": [1.628, 1.635, 1.64]}, "charge_-2": {"change_in_formation_energy_meV": [334, 0, -335], "mean_distance_from_Be_to_its_3_nearest_C_Å": [1.59, 1.598, 1.606]}, "(0/-1)_above_the_valence_band_eV": [1.272, 1.23, 1.189], "(-1/-2)_above_the_valence_band_eV": [1.824, 1.788, 1.755]}, "biaxial_strain_on_(0 0 1)_unless_another_is_named": {"strain_%": [-2.0, -1.0, 0.0, 1.0, 2.0], "stress_GPa": [-26.75, -12.89, 0.0, 11.97, 23.08], "volume_change_per_unit_strain": 1.76, "band_gap_eV": [5.068, 5.2, 5.327, 4.951, 4.59], "rise_of_the_valence_top_beyond_its_mean_slope_meV": [146, 69, 0, 130, 254], "what_spin–orbit_coupling_would_add_to_that_rise_meV": [0, 0, 0, -5, -5], "charge_0": {"change_in_formation_energy_meV": [529, 284, 0, -322, -682], "mean_distance_from_Be_to_its_3_nearest_C_Å": [1.687, 1.694, 1.7, 1.706, 1.711]}, "charge_-1": {"plane": ["(0 0 1)", "(0 0 1)", null, "(1 0 0)", "(1 0 0)"], "change_in_formation_energy_meV": [417, 242, 0, -523, -1066], "mean_distance_from_Be_to_its_3_nearest_C_Å": [1.619, 1.627, 1.635, 1.641, 1.647]}, "charge_-2": {"change_in_formation_energy_meV": [434, 240, 0, -664, -1340], "mean_distance_from_Be_to_its_3_nearest_C_Å": [1.58, 1.589, 1.598, 1.608, 1.618]}, "(0/-1)_above_the_valence_band_eV": [1.118, 1.188, 1.23, 1.03, 0.846], "(-1/-2)_above_the_valence_band_eV": [1.805, 1.786, 1.788, 1.646, 1.514]}, "uniaxial_stress_along_[1 1 0]_unless_another_is_named": {"strain_%": [-1.0, 0.0, 1.0], "stress_GPa": [-12.67, 0.0, 11.93], "volume_change_per_unit_strain": 0.87, "band_gap_eV": [5.246, 5.327, 5.129], "rise_of_the_valence_top_beyond_its_mean_slope_meV": [52, 0, 63], "what_spin–orbit_coupling_would_add_to_that_rise_meV": [-4, 0, -4], "charge_0": {"direction": ["[1 -1 0]", null, "[1 1 0]"], "change_in_formation_energy_meV": [56, 0, -236], "mean_distance_from_Be_to_its_3_nearest_C_Å": [1.699, 1.7, 1.706]}, "charge_-1": {"direction": ["[0 1 -1]", null, "[0 1 1]"], "change_in_formation_energy_meV": [1, 0, -366], "mean_distance_from_Be_to_its_3_nearest_C_Å": [1.634, 1.635, 1.64]}, "charge_-2": {"direction": ["[1 1 0]", null, "[1 -1 0]"], "change_in_formation_energy_meV": [-11, 0, -404], "mean_distance_from_Be_to_its_3_nearest_C_Å": [1.596, 1.598, 1.605]}, "(0/-1)_above_the_valence_band_eV": [1.175, 1.23, 1.1], "(-1/-2)_above_the_valence_band_eV": [1.776, 1.788, 1.75]}}, "run_times": ["r²SCAN relaxation and search for lower states of the perfect supercell, in the DFT code (256 atoms): 114 s on 8 vCPUs (AMD EPYC).", "r²SCAN relaxation, in the DFT code, 2 runs (256 atoms): 138 to 211 s each on 8 vCPUs (AMD EPYC 9755).", "HSE06 relaxation and search for lower states of the perfect supercell, in the DFT code (256 atoms): 571 s on 8 vCPUs (AMD EPYC).", "HSE06 relaxation and search for lower states, in the DFT code, 3 runs (256 atoms): 22 to 35 s each on one H100.", "HSE06 relaxations and searches for lower states under strain of the perfect supercell, in the DFT code, 5 runs (256 atoms): 35 to 60 s each on one H200.", "HSE06 relaxations and searches for lower states under strain of the perfect supercell, in the DFT code, 2 runs (256 atoms): 37 to 60 s each on one H100.", "HSE06 relaxations and searches for lower states under strain, in the DFT code, 3 runs (256 atoms): 137 to 166 s each on one H100.", "DD-r²SCAN relaxation and search for lower states of the perfect supercell, in the DFT code (256 atoms): 37 s on one H200.", "DD-r²SCAN relaxation and search for lower states, in the DFT code, 3 runs (256 atoms): 40 to 46 s each on one H100.", "r²SCAN relaxation and search for lower states, in the DFT code, 3 runs (256 atoms): 157 to 355 s each on 8 vCPUs (AMD EPYC 9755)."]}